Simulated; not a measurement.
{"formula": "NaGaMo2O8", "space_group": "C2/c", "property": "band gap", "method": {"name": "HSE06, without phonons or spin–orbit coupling, but for the values that name the coupling", "program": "dft"}, "notes": ["Coordinates of k are in the reciprocal axes of the conventional cell."], "values": {"band_gap_eV": 5.18, "gap_type": "indirect", "valence_top_at": "Γ", "conduction_bottom_at": "zone-boundary point k = (1, 0, 0)", "least_direct_gap_eV": 5.33, "least_direct_gap_at": "zone-boundary point k = (1, 0, 0)", "band_gap_with_spin_orbit_eV": 5.18}, "structure": {"cell": {"a": 9.796, "b": 5.224, "c": 13.549, "beta": 90.92}, "sites": [["Na", "4e", 0, 0.0775, 0.25], ["Ga", "4a", 0, 0, 0], ["Mo", "8f", 0.1776, 0.462, 0.6174], ["O", "8f", 0.0765, 0.1739, 0.6163], ["O", "8f", 0.1031, 0.3145, 0.036], ["O", "8f", 0.15, 0.1057, 0.4172], ["O", "8f", 0.1731, 0.4038, 0.2332]], "relaxed_in": "r²SCAN", "starting_structure": "a guess, made by putting other elements into another crystal's structure, and relaxing or resizing it with learned potentials"}, "ground_state": {"method": "r²SCAN", "program": "dft", "energy_above_hull_meV_per_atom": 1, "band_gap_eV": 4.11, "magnetic_order": "none"}, "notes_on_the_results": {"notes": ["Spin–orbit coupling doesn't change the gap in r²SCAN on this structure, and so is taken not to change HSE06's."], "on_the_method": {"known_error": "In our tests on 35 oxides of early transition metals to which it gave over 4 eV, HSE06's gap was always wider than the measured one, mostly an edge of absorption, by 1.0 eV on average."}}, "run_times": {"this_property": ["HSE06 single point with band energies (24 atoms, 24 k-points, bands at 3 k-points): 49 s on 16 vCPUs (Intel Xeon).", "r²SCAN+SOC single point with band energies (24 atoms, 30 k-points, with a search for the band edges over many further k-points): 16 s on 16 vCPUs (AMD EPYC).", "Together these used 17 vCPU-minutes.", "Of these, the runs added for a study of the band edges with spin–orbit coupling (methods run: r²SCAN+SOC) used 4.3 vCPU-minutes.", "A calculation may also rest on runs that weren't added for it."]}}